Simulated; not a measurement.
{"formula": "Ra2CaReO6", "space_group": "Fm-3m", "property": "magnetic ground state among collinear orders", "method": {"name": "r²SCAN", "program": "dft", "known_error": "On oxides and halides that come out as metals without a U in our tests, it told rightly whether a magnet has a net moment or is an antiferromagnet in 25 of 44, and gave moments to 32 of 38 that have no magnetic order."}, "notes": ["The moments are spins alone, and a site's is that within a sphere whose radius is about 0.4 of its atom's shortest bond. That holds only a third to three quarters of a 4d or 5d ion's spin.", "The values with spin–orbit coupling rest on a further run, with no atom moved and the spins started along c. All the others leave it out.", "The polarisation is averaged over about 0.1 eV.", "Nearly all the compounds of Ra from which the hull is built are copies of like elements' compounds, so a missing competing phase is likelier than usual.", "Without a U, r²SCAN can turn an insulating oxide or halide with moments into a metal.", "The magnetic orders were compared without spin–orbit coupling, which is strong on Re, and can change which is lowest.", "r²SCAN can give a metal moments that are too large, or that the real one lacks, and can choose the wrong order."], "caution": "Some of these results are doubtful; see the notes after them.", "values": {"magnetic_order": "ferromagnetic", "kind_of_order_is_decided_in_this_method": true, "net_moment_μB_per_formula_unit": 1.0, "magnetisation_T": 0.077, "site_moments_μB": {"Re": 0.46}, "spin_polarisation_at_fermi_level_percent": 99, "whole_band_gap_of_the_insulating_spin_eV": 2.75, "with_spin_orbit": {"sizes_of_spin_moments_μB": {"Re": 0.44}, "net_spin_moment_μB_per_formula_unit": 0.96}, "without_it_on_the_same_k_points": {"sizes_of_spin_moments_μB": {"Re": 0.46}, "net_spin_moment_μB_per_formula_unit": 1.0}, "list_of_orders": [{"order": "parallel spins", "energy_meV_per_magnetic_atom": 0}, {"order": "spins opposed in half of the Re–Re pairs at 5.99 Å", "energy_meV_per_magnetic_atom": 6.9}, {"order": "spins opposed in 1/3 of the Re–Re pairs at 5.99 Å", "energy_meV_per_magnetic_atom": 11.5}, {"order": "spins opposed in 2/3 of the Re–Re pairs at 5.99 Å (0.3 μB on Re)", "energy_meV_per_magnetic_atom": 34}]}, "structure": {"cell": {"a": 8.472}, "sites": [["Ra", "8c", 0.25, 0.25, 0.25], ["Ca", "4a", 0, 0, 0], ["Re", "4b", 0.5, 0.5, 0.5], ["O", "24e", 0.2728, 0, 0]], "relaxed_in": "r²SCAN", "starting_structure": "a guess, made by putting other elements into another crystal's structure, with its cell estimated from like compounds, by learned potentials and a fit to DFT's volumes"}, "ground_state": {"method": "r²SCAN", "program": "dft", "energy_above_hull_meV_per_atom": 0}, "notes_on_the_results": {"notes": ["By their coarse meshes of k-points, the list's energies can be several meV off.", "This is the lowest state found from nine collinear starts. The list's distances and energies, per Re, are from rougher runs with fewer k-points, on the structure relaxed from parallel spins. With the two compared states relaxed and with the full k-points, the best other state lies 7.9 meV per Re higher. The list leaves out the state without moments, which lies at +53.", "The Re ions lie on a symmetry axis and, by a rough count from the net moment, may have their d level partly filled. Uniform strains that split it led to no clearly lower state, but no run started from a Jahn–Teller distortion that alternates from ion to ion. So r²SCAN could have missed a gap that needs such a distortion, or an order of the orbitals or charges.", "It is a half-metal, with its gap in the minority spin."]}}